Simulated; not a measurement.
{"material": "F-43m ZnS(100) on R-3m SrCeN₂(10-14)", "family": "junctions of semiconductors and insulators", "design": {"substrate": "SrCeN2", "film": "ZnS", "fit": 1}, "method": "One abrupt interface between two stoichiometric slabs in vacuum, at 0 K, with the film strained to the substrate. Indices are on the axes of each space group's standard setting. Each crystal was relaxed beforehand in r²SCAN+rVV10 in VASP. The learned potential PET-MAD ranked its faces and endings, and with D3 chose the arrangement, and but for magnetic metals and some other magnets set the film's thinning and inner displacements and each slab's far face, which DFT holds as they are. r²SCAN+rVV10 in our DFT code (PAW, 480 eV, dipole correction) relaxed up to 6 Å on each side of the interface, and the same atoms of each slab alone, for up to three pairs of endings. The values are those of the pair with the highest work of separation less the cost of its two cuts, which is the potential's less what the bare slabs gain in DFT. Band edges are those of the unstrained bulk crystals in HSE06, plus any spin–orbit shift from r²SCAN in VASP, lined up by the atoms' potentials in each slab's middle, and followed to the interface along any field there.", "check_against_measurements": {"summary": "The valence offsets were compared with published measurements on 103 pairs, whatever face was measured, and the conduction offsets on 40, many of them derived from measured gaps. They were 0.91 and 0.93 eV off (root mean square). Half of the valence offsets were within 0.38 eV, but 19 missed by over 1 eV, and the worst by 3.9 eV. Sorted afterwards, those with a face that is said to be made neutral by a partly filled plane, or with a warning of a field, did no better than predicting no change, and those with a gap of over 6 eV were about 1.2 eV off. The work and the dipole are unchecked. About a fifth of the library was added after this comparison: most of its magnets, ordered alloys and semimetals, every crystal of over 24 atoms, and those with Pr, Nd or a noble gas.", "properties": {"valence offset": {"bar": "missed, with a mean error in a change of 0.92 eV, against a bar of 0.35 and 1.76 for predicting no change", "least_change_taken_as_resolved": "0.95 eV"}, "conduction offset": {"bar": "missed, with a mean error in a change of 0.70 eV, against a bar of 0.35 and 1.42 for predicting no change", "least_change_taken_as_resolved": "0.95 eV"}}}, "known_limit": "Our DFT code often warns that a k-mesh, which is shifted off Γ, lacks the crystal's symmetry. For 107 bulk crystals with that warning, the HSE06 gaps were within 0.1 eV of VASP's. Its effect on the slabs is untested.", "warnings": ["Nothing tests how far the two crystals would react in time, or whether this interface could be grown. Other faces, endings or oxygen contents can give very different values."], "caution": "Some of these results are doubtful; see the notes after them.", "substrate": {"formula": "SrCeN2", "space_group": "R-3m", "lattice_lengths_A": [3.631, 3.631, 17.903], "face": "(10-14)", "cells_in_the_ending": 1, "outer_planes_before_relaxing": "SrCeN₂, SrCeN₂ at 2.7 Å", "on_the_relaxed_bare_face": "each element's outermost atom lies at a depth of 0.0 Å for Sr, 0.1 Å for N and 0.1 Å for Ce", "hse06_gap_eV": 1.97, "r2scan_rvv10_gap_without_spin_orbit_coupling_eV": 1.41, "spin_orbit_coupling_included": true, "bare_ionisation_energy_eV": 3.58, "bare_electron_affinity_eV": 1.61}, "film": {"formula": "ZnS", "space_group": "F-43m", "lattice_lengths_A": [5.37, 5.37, 5.37], "face": "(100)", "cells_in_the_ending": 2, "outer_planes_before_relaxing": "Zn, S₂ at 1.3 Å, Zn₂ at 2.7 Å", "on_the_relaxed_bare_face": "each element's outermost atom lies at a depth of 0.0 Å for Zn and 0.3 Å for S", "note": "The lattice lengths are the unstrained crystal's, and the bare levels the strained film's.", "hse06_gap_eV": 3.4, "r2scan_rvv10_gap_without_spin_orbit_coupling_eV": 2.7, "spin_orbit_coupling_included": true, "bare_ionisation_energy_eV": 6.09, "bare_electron_affinity_eV": 2.69}, "fit": "4 cells of ZnS(100) on 2 of SrCeN₂(10-14), with [01-1] along [1-210], in 53.0 Å² and 128 atoms; the film is strained by −4.0% and −4.4% in the plane and +5.0% along its normal", "values": {"valence_offset_eV": -0.5, "conduction_offset_eV": 0.93, "work_of_separation_J_per_m2": 1.51, "shortest_distance_across_A": 1.95, "interface_dipole_eV": 2.01, "alignment": "straddling (type I), with the lower conduction edge in SrCeN₂ and the higher valence edge in SrCeN₂"}, "standard_errors": {}, "definitions": {"valence_offset_eV": "The film's valence edge less the substrate's.", "conduction_offset_eV": "The film's conduction edge less the substrate's.", "work_of_separation_J_per_m2": "The energy to part the interface into two relaxed slabs, with the film still strained.", "shortest_distance_across_A": "The shortest distance between an atom of the substrate and one of the film.", "interface_dipole_eV": "How far joining raises the film's levels against the substrate's, from where a common vacuum level puts them."}, "search": ["the learned potential PET-MAD, with D3's dispersion, relaxed 32 placings of 2 pairs of endings, and has a work of separation of 1.63 J/m² for this one", "SrCeN₂ ends, before relaxing and in one cell of its face, in SrCeN₂, SrCeN₂ at 2.7 Å", "ZnS(100) is made neutral by a partly filled outer plane, and ends, before relaxing and in 2 cells of its face, in Zn, S₂ at 1.3 Å, Zn₂ at 2.7 Å"], "other_endings": ["in the same DFT with ZnS ending in S, Zn₂ at 1.3 Å, S₂ at 2.7 Å, which ranks 1.27 J/m² behind: valence offset −2.59 eV, conduction offset −1.16 eV, dipole +1.94 eV and work of separation 0.49 J/m², with a bare ionisation energy of 8.11 eV for ZnS and S–Sr nearest across (its joined cell's furthest atom, of Zn, moved 0.34 Å; less sure, for next to no gap in the joined cell)"], "bonding": "shortest distance across 1.95 Å (Zn–N, the film's atom first); contacts within 1.17 times their covalent radii and 0.7 Å of both atoms' shortest: Zn–N 3.8 per nm² at 1.95–1.97 Å, S–Sr 7.6 per nm² at 3.04–3.34 Å, S–Ce 3.8 per nm² at 3.12–3.13 Å", "structure": {"cell_A": [[7.263, 0.0, 0.0], [0.0, 7.294, 0.0], [0.0, 0.0, 53.76]], "symbols": "N Sr Ce N N Sr Ce N N Sr Ce N N Sr Ce N N Sr Ce N N Sr Ce N N Sr Ce N N Sr Ce N N Sr Ce N N Sr Ce N N Sr Ce N N Sr Ce N N Sr Ce N N Sr Ce N N Sr Ce N N Sr Ce N N Sr Ce N N Sr Ce N Zn S S Zn Zn S S Zn Zn S S Zn Zn S S Zn Zn S S Zn Zn S S Zn Zn S S Zn Zn S S Zn Zn S S Zn Zn S S Zn Zn S S Zn Zn S S Zn Zn S S Zn Zn S S Zn", "substrate_atoms": 72, "positions_from_the_learned_potential_A": [[1.81, 2.22, 6.66], [3.63, 0.12, 6.54], [3.64, 3.73, 6.69], [1.8, 5.39, 6.86], [3.64, 3.94, 9.0], [1.82, 1.91, 9.2], [1.81, 5.59, 9.16], [3.63, 7.19, 9.3], [1.82, 5.77, 11.59], [3.63, 3.74, 11.74], [3.63, 0.09, 11.74], [1.82, 1.71, 11.88], [3.63, 0.28, 14.17], [1.82, 5.55, 14.31], [1.82, 1.9, 14.31], [3.63, 3.52, 14.46], [1.82, 2.09, 16.74], [3.63, 0.06, 16.89], [3.63, 3.71, 16.89], [1.82, 5.32, 17.03], [3.63, 3.9, 19.31], [1.82, 1.87, 19.46], [1.82, 5.52, 19.46], [3.63, 7.13, 19.6], [1.82, 5.71, 21.89], [3.63, 3.68, 22.03], [3.63, 0.03, 22.03], [1.82, 1.65, 22.18], [3.66, 0.23, 24.45], [1.83, 5.54, 24.62], [1.82, 1.85, 24.61], [3.64, 3.44, 24.75], [1.76, 2.13, 26.81], [0.11, 0.05, 27.35], [7.22, 3.72, 27.1], [1.78, 5.29, 27.2], [5.44, 2.22, 6.66], [7.26, 0.12, 6.54], [0.01, 3.73, 6.69], [5.43, 5.39, 6.86], [0.01, 3.94, 9.0], [5.45, 1.91, 9.2], [5.45, 5.59, 9.16], [7.26, 7.19, 9.3], [5.45, 5.77, 11.59], [7.26, 3.74, 11.74], [7.26, 0.09, 11.74], [5.45, 1.71, 11.88], [7.26, 0.28, 14.17], [5.45, 5.55, 14.31], [5.45, 1.9, 14.31], [7.26, 3.52, 14.46], [5.45, 2.09, 16.74], [7.26, 0.06, 16.89], [7.26, 3.71, 16.89], [5.45, 5.32, 17.03], [7.26, 3.9, 19.31], [5.45, 1.87, 19.46], [5.45, 5.52, 19.46], [7.26, 7.13, 19.6], [5.45, 5.71, 21.89], [7.26, 3.68, 22.03], [7.26, 0.03, 22.03], [5.45, 1.65, 22.18], [7.24, 0.23, 24.44], [5.45, 5.5, 24.55], [5.45, 1.8, 24.61], [7.22, 3.47, 24.75], [5.44, 1.99, 27.12], [3.74, 7.27, 27.35], [3.63, 3.64, 27.11], [5.36, 5.08, 26.97], [4.16, 3.64, 47.22], [6.25, 3.64, 46.97], [5.71, 7.29, 46.97], [5.98, 5.47, 45.51], [5.98, 1.82, 45.51], [4.17, 1.84, 44.1], [0.54, 1.8, 44.1], [4.17, 3.64, 42.68], [0.54, 3.64, 42.7], [5.98, 3.64, 41.29], [5.98, 7.29, 41.29], [2.35, 1.82, 39.88], [5.98, 1.82, 39.88], [4.17, 1.82, 38.47], [0.54, 1.82, 38.47], [4.17, 3.64, 37.06], [0.54, 3.64, 37.06], [5.98, 3.64, 35.65], [5.98, 7.29, 35.65], [2.37, 1.82, 34.25], [5.97, 1.81, 34.26], [4.18, 1.86, 32.82], [0.53, 1.75, 32.86], [0.36, 7.26, 31.43], [0.68, 3.53, 31.46], [6.17, 3.89, 30.05], [5.8, 7.22, 29.95], [5.63, 1.97, 29.09], [0.53, 7.29, 47.22], [2.62, 7.29, 46.97], [2.08, 3.64, 46.97], [2.35, 1.82, 45.51], [2.35, 5.47, 45.51], [0.54, 5.48, 44.1], [4.17, 5.45, 44.1], [0.54, 7.29, 42.68], [4.17, 7.29, 42.7], [2.35, 7.29, 41.29], [2.35, 3.64, 41.29], [5.98, 5.47, 39.88], [2.35, 5.47, 39.88], [0.54, 5.47, 38.47], [4.17, 5.47, 38.47], [0.54, 7.29, 37.06], [4.17, 7.29, 37.06], [2.35, 7.29, 35.65], [2.35, 3.64, 35.65], [6.0, 5.47, 34.25], [2.34, 5.47, 34.26], [0.55, 5.42, 32.81], [4.16, 5.53, 32.85], [4.31, 3.74, 31.46], [4.0, 0.03, 31.42], [2.17, 0.09, 29.97], [2.54, 3.39, 30.04], [1.99, 5.33, 29.14]], "relaxed_positions_A": [[1.81, 2.22, 6.66], [3.63, 0.12, 6.54], [3.64, 3.73, 6.69], [1.8, 5.39, 6.86], [3.64, 3.94, 9.0], [1.82, 1.91, 9.2], [1.81, 5.59, 9.16], [3.63, 7.19, 9.3], [1.82, 5.77, 11.59], [3.63, 3.74, 11.74], [3.63, 0.09, 11.74], [1.82, 1.71, 11.88], [3.63, 0.28, 14.17], [1.82, 5.55, 14.31], [1.82, 1.9, 14.31], [3.63, 3.52, 14.46], [1.82, 2.09, 16.74], [3.63, 0.06, 16.89], [3.63, 3.71, 16.89], [1.82, 5.32, 17.03], [3.63, 3.9, 19.31], [1.82, 1.87, 19.46], [1.82, 5.52, 19.46], [3.63, 7.13, 19.6], [1.82, 5.71, 21.89], [3.63, 3.68, 22.03], [3.63, 0.03, 22.03], [1.82, 1.65, 22.18], [3.67, 0.23, 24.46], [1.83, 5.54, 24.64], [1.8, 1.83, 24.6], [3.62, 3.42, 24.76], [1.73, 2.16, 26.84], [0.19, 0.11, 27.42], [7.18, 3.74, 27.07], [1.77, 5.31, 27.22], [5.44, 2.22, 6.66], [7.26, 0.12, 6.54], [0.01, 3.73, 6.69], [5.43, 5.39, 6.86], [0.01, 3.94, 9.0], [5.45, 1.91, 9.2], [5.45, 5.59, 9.16], [7.26, 7.19, 9.3], [5.45, 5.77, 11.59], [7.26, 3.74, 11.74], [7.26, 0.09, 11.74], [5.45, 1.71, 11.88], [7.26, 0.28, 14.17], [5.45, 5.55, 14.31], [5.45, 1.9, 14.31], [7.26, 3.52, 14.46], [5.45, 2.09, 16.74], [7.26, 0.06, 16.89], [7.26, 3.71, 16.89], [5.45, 5.32, 17.03], [7.26, 3.9, 19.31], [5.45, 1.87, 19.46], [5.45, 5.52, 19.46], [7.26, 7.13, 19.6], [5.45, 5.71, 21.89], [7.26, 3.68, 22.03], [7.26, 0.03, 22.03], [5.45, 1.65, 22.18], [7.23, 0.24, 24.46], [5.43, 5.49, 24.56], [5.44, 1.78, 24.6], [7.21, 3.48, 24.77], [5.44, 1.99, 27.17], [3.82, 7.22, 27.42], [3.58, 3.6, 27.09], [5.31, 5.06, 26.99], [4.31, 3.65, 47.3], [6.4, 3.65, 47.05], [5.86, 7.3, 47.04], [6.13, 5.48, 45.59], [6.13, 1.83, 45.59], [4.32, 1.85, 44.18], [0.68, 1.81, 44.18], [4.32, 3.65, 42.76], [0.69, 3.65, 42.78], [6.13, 3.65, 41.37], [6.13, 7.3, 41.37], [2.5, 1.83, 39.96], [6.13, 1.83, 39.96], [4.32, 1.83, 38.55], [0.69, 1.83, 38.55], [4.32, 3.65, 37.14], [0.68, 3.65, 37.14], [6.13, 3.65, 35.73], [6.13, 7.3, 35.73], [2.53, 1.83, 34.32], [6.11, 1.83, 34.33], [4.33, 1.89, 32.88], [0.68, 1.76, 32.94], [0.46, 7.27, 31.5], [0.87, 3.52, 31.52], [6.38, 3.91, 30.08], [5.9, 7.28, 30.03], [5.63, 2.03, 29.14], [0.68, 7.3, 47.3], [2.77, 7.3, 47.05], [2.23, 3.65, 47.04], [2.5, 1.83, 45.59], [2.5, 5.48, 45.59], [0.68, 5.49, 44.18], [4.32, 5.46, 44.18], [0.69, 7.3, 42.76], [4.32, 7.3, 42.78], [2.5, 7.3, 41.37], [2.5, 3.65, 41.37], [6.13, 5.48, 39.96], [2.5, 5.48, 39.96], [0.69, 5.48, 38.55], [4.32, 5.48, 38.55], [0.68, 7.3, 37.14], [4.32, 7.3, 37.14], [2.5, 7.3, 35.73], [2.5, 3.65, 35.73], [6.15, 5.48, 34.32], [2.48, 5.48, 34.33], [0.69, 5.42, 32.88], [4.31, 5.55, 32.93], [4.5, 3.78, 31.51], [4.1, 0.04, 31.5], [2.27, 0.04, 30.04], [2.74, 3.39, 30.08], [1.98, 5.28, 29.16]], "largest_force_eV_per_A": 0.065}, "notes_on_the_results": {"warnings": ["ZnS's bare levels, and so the dipole, are those of its partly filled plane, and may be far from a real surface's. So may the line-up, where the crystals hardly bond."]}, "run_times": ["structure search with the learned potential PET-MAD and D3 (128 atoms): 231 s on 16 vCPUs (Intel Xeon).", "r²SCAN+rVV10 potentials and edges of a bulk crystal in our DFT code (4 atoms): 7 s on 16 vCPUs (AMD EPYC).", "HSE06 band edges of a bulk crystal in our DFT code (4 atoms): 21 s on 16 vCPUs (AMD EPYC).", "r²SCAN+rVV10 potentials and edges of a bulk crystal in our DFT code (2 atoms): 4 s on 16 vCPUs (AMD EPYC).", "HSE06 band edges of a bulk crystal in our DFT code (2 atoms): 9 s on 16 vCPUs (Intel Xeon).", "r²SCAN+rVV10 relaxation of a slab in our DFT code, 3 runs (72 to 128 atoms): 928 to 3,122 s each on 16 vCPUs (AMD EPYC, Intel Xeon).", "r²SCAN+rVV10 single point of a slab in our DFT code, 3 runs (72 to 128 atoms): 428 to 3,321 s each on 16 vCPUs (AMD EPYC, Intel Xeon).", "r²SCAN+rVV10 relaxation of a slab in our DFT code, 2 runs (56 atoms): 33 to 38 s each on 16 vCPUs (AMD EPYC).", "r²SCAN+rVV10 single point of a slab in our DFT code, 2 runs (56 atoms): 29 to 32 s each on 16 vCPUs (AMD EPYC)."]}